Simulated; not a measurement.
{"material": "Ibam Ti₆Ge₅(010) on P2/c InTaO₄(110)", "family": "metals on semiconductors and insulators", "design": {"substrate": "InTaO4", "film": "Ti6Ge5", "fit": 1}, "method": "One abrupt interface between two stoichiometric slabs in vacuum, at 0 K, with the film strained to the substrate. Indices are on the axes of each space group's standard setting. Each crystal was relaxed beforehand in r²SCAN+rVV10 in VASP. The learned potential PET-MAD ranked its faces and endings, and with D3 chose the arrangement, and but for magnetic metals and some other magnets set the film's thinning and inner displacements and each slab's far face, which DFT holds as they are. r²SCAN+rVV10 in our DFT code (PAW, 480 eV, dipole correction) relaxed up to 6 Å on each side of the interface, and the same atoms of each slab alone, for up to three pairs of endings. The values are those of the pair with the highest work of separation less the cost of its two cuts, which is the potential's less what the bare slabs gain in DFT. Band edges are those of the unstrained bulk crystals in HSE06, plus any spin–orbit shift from r²SCAN in VASP, lined up by the atoms' potentials in each slab's middle, and followed to the interface along any field there.", "check_against_measurements": {"summary": "The barriers were compared with published measurements on 249 pairs, whatever face was measured and with a pair's two barriers related by its measured gap, and were 0.45 eV off for electrons and 0.53 for holes (root mean square), with the largest misses on wide gaps. Their differences between two substrates under one metal beat predicting none, though for electrons only narrowly without the gaps of over 5 eV, but those between two metals on one substrate didn't: they were 0.44 eV off against 0.38, though 70% of those measured at 0.2 eV or more had the right sign. The works were compared with those of 62 pairs, mostly from liquid drops on ceramics or glass and then raised by 28% (the median by which the solid metals' calculated surface energies exceed their liquids' measured surface tensions), and were 0.76 J/m² too high on average, most of all on nitrides, SiC and diamond, and their differences were worse than predicting none (1.04 against 0.54 J/m²). The dipole is unchecked. Where two metals' barriers were calculated to differ by 0.65 eV or more, the measured difference was typically a third of that, so a ranking of metals is the calculation's, and may not hold in real contacts. The 25 electron barriers that were calculated at 0.6 eV or less, with 1.5 eV or more for holes, were 0.5 eV too low on average. About a fifth of the library was added after this comparison: most of its magnets, ordered alloys and semimetals, every crystal of over 24 atoms, and those with Pr, Nd or a noble gas. Eleven electron barriers with those metals, seven of them Cr's, were then 0.77 eV off, or 0.43 without Cr on BN, which was 2.2 eV too low. Three more were stopped unfinished.", "properties": {"electron barrier": {"bar": "missed, with an error in a change of substrate of 0.63 eV, against a bar of 0.40 and 1.31 for predicting no change", "least_change_taken_as_resolved": "0.65 eV"}, "hole barrier": {"bar": "missed, with an error in a change of substrate of 0.80 eV, against a bar of 0.40 and 1.71 for predicting no change", "least_change_taken_as_resolved": "0.8 eV"}}, "failed": {"a barrier's change between two metals on one substrate": "an error of 0.44 eV, against a bar of 0.40 and 0.38 for predicting no change", "work of separation": "an error in a change of 1.04 J/m², against a bar of 0.45 and 0.54 for predicting no change"}}, "known_limit": "Against measurements of liquid metals on crystals with a gap, this method's works of separation did worse than predicting no change. They are those of ideal, clean faces, and can be many times the measured ones, above all on diamond, SiC and nitrides.", "warnings": ["Nothing tests how far the two crystals would react in time, or whether this interface could be grown. Other faces, endings or oxygen contents can give very different values."], "caution": "Some of these results are doubtful; see the notes after them.", "substrate": {"formula": "InTaO4", "space_group": "P2/c", "lattice_lengths_A": [4.837, 5.782, 5.162], "face": "(110)", "cells_in_the_ending": 1, "outer_planes_before_relaxing": "InTaO₂, O₂ at 0.8 Å, O₂ at 2.0 Å, InTaO₂ at 2.7 Å", "on_the_relaxed_bare_face": "each element's outermost atom lies at a depth of 0.0 Å for O, 0.6 Å for In and 0.7 Å for Ta", "hse06_gap_eV": 5.36, "r2scan_rvv10_gap_without_spin_orbit_coupling_eV": 4.31, "spin_orbit_coupling_included": true, "bare_ionisation_energy_eV": 8.13, "bare_electron_affinity_eV": 2.77}, "film": {"formula": "Ti6Ge5", "space_group": "Ibam", "lattice_lengths_A": [7.916, 16.842, 5.202], "face": "(010)", "cells_in_the_ending": 1, "outer_planes_before_relaxing": "Ti₂Ge₂, Ti₂ at 1.3 Å, Ti₂ at 2.2 Å, Ge₂ at 2.5 Å", "on_the_relaxed_bare_face": "each element's outermost atom lies at a depth of 0.0 Å for Ge and 0.2 Å for Ti", "note": "The lattice lengths are the unstrained crystal's, and the bare levels the strained film's.", "bare_work_function_eV": 3.96}, "fit": "1 cell of Ti₆Ge₅(010) on 1 of InTaO₄(110), with [001] along [001], in 38.9 Å² and 104 atoms; the film is strained by −0.6% and −4.9% in the plane and +1.7% along its normal", "values": {"electron_barrier_eV": 1.23, "hole_barrier_eV": 4.13, "work_of_separation_J_per_m2": 2.29, "shortest_distance_across_A": 1.86, "interface_dipole_eV": -0.04}, "standard_errors": {}, "definitions": {"electron_barrier_eV": "The substrate's conduction edge less the Fermi level.", "hole_barrier_eV": "The Fermi level less the substrate's valence edge.", "work_of_separation_J_per_m2": "The energy to part the interface into two relaxed slabs, with the film still strained.", "shortest_distance_across_A": "The shortest distance between an atom of the substrate and one of the film.", "interface_dipole_eV": "How far joining raises the film's levels against the substrate's, from where a common vacuum level puts them."}, "search": ["the learned potential PET-MAD, with D3's dispersion, relaxed 32 placings of 2 pairs of endings, and has a work of separation of 2.41 J/m² for this one", "InTaO₄ ends, before relaxing and in one cell of its face, in InTaO₂, O₂ at 0.8 Å, O₂ at 2.0 Å, InTaO₂ at 2.7 Å", "Ti₆Ge₅ ends, before relaxing and in one cell of its face, in Ti₂Ge₂, Ti₂ at 1.3 Å, Ti₂ at 2.2 Å, Ge₂ at 2.5 Å"], "other_endings": ["in the same DFT with Ti₆Ge₅ ending in Ge₂, Ti₂Ge₂ at 1.1 Å, Ti₂ at 2.4 Å, which ranks 0.65 J/m² behind: electron barrier 1.71 eV, hole barrier 3.65 eV, dipole +0.36 eV and work of separation 1.64 J/m², with a bare work function of 4.84 eV for Ti₆Ge₅ and Ti–O nearest across (its joined cell's furthest atom, of O, moved 0.74 Å; less sure, for the start of a reaction or of mixing)"], "bonding": "shortest distance across 1.86 Å (Ti–O, the film's atom first); contacts within 1.17 times their covalent radii and 0.7 Å of both atoms' shortest: Ti–O 5.1 per nm² at 1.86–1.92 Å, Ge–In 5.1 per nm² at 2.77–2.88 Å", "structure": {"cell_A": [[5.162, 0.0, 0.0], [-0.112, 7.537, 0.0], [0.0, 0.0, 50.4]], "symbols": "O O Ta In O O O O In Ta O O O O Ta In O O O O In Ta O O O O Ta In O O O O In Ta O O O O Ta In O O O O In Ta O O O O Ta In O O O O In Ta O O Ge Ge Ti Ti Ge Ge Ti Ti Ti Ti Ge Ge Ge Ge Ti Ti Ti Ti Ge Ge Ti Ti Ge Ge Ti Ti Ge Ge Ti Ti Ti Ti Ge Ge Ge Ge Ti Ti Ti Ti Ge Ge Ti Ti", "substrate_atoms": 60, "positions_from_the_learned_potential_A": [[1.81, 4.59, 7.36], [1.35, 1.1, 7.3], [1.33, 2.86, 8.02], [1.6, 6.63, 7.94], [4.77, 3.23, 8.44], [3.45, 7.23, 8.57], [2.21, 2.6, 9.65], [0.58, 6.27, 9.74], [4.05, 3.44, 10.37], [4.05, 7.19, 10.3], [4.89, 1.38, 10.55], [3.11, 5.31, 10.58], [2.5, 0.03, 11.35], [0.68, 3.96, 11.42], [1.46, 5.68, 11.61], [1.49, 1.87, 11.63], [4.99, 6.63, 12.15], [3.25, 2.86, 12.31], [2.21, 5.55, 13.34], [0.52, 1.78, 13.5], [3.98, 6.56, 14.01], [4.04, 2.77, 14.03], [4.79, 4.49, 14.22], [3.1, 0.88, 14.26], [2.4, 3.12, 15.09], [0.6, 7.04, 15.13], [1.46, 1.23, 15.32], [1.4, 4.98, 15.33], [4.98, 2.21, 15.85], [3.18, 5.99, 16.01], [2.21, 1.11, 17.05], [0.41, 4.89, 17.21], [3.98, 2.12, 17.72], [3.93, 5.87, 17.74], [4.79, 0.06, 17.93], [2.99, 3.98, 17.97], [2.29, 6.22, 18.8], [0.6, 2.61, 18.84], [1.35, 4.33, 19.03], [1.4, 0.54, 19.04], [4.87, 5.31, 19.56], [3.18, 1.55, 19.72], [2.0, 4.21, 20.79], [0.45, 0.45, 20.96], [3.81, 5.22, 21.33], [3.98, 1.4, 21.41], [4.65, 3.17, 21.59], [2.85, 7.11, 21.6], [2.42, 1.77, 22.66], [0.18, 5.87, 22.82], [1.36, 7.42, 22.86], [1.22, 3.52, 22.76], [5.1, 1.06, 23.33], [2.9, 4.68, 23.22], [2.51, 7.07, 24.29], [0.13, 3.86, 24.53], [3.9, 1.26, 25.08], [4.04, 5.21, 24.63], [4.92, 6.68, 25.59], [3.04, 4.51, 26.06], [4.08, 5.03, 43.09], [1.5, 5.02, 43.1], [2.77, 7.12, 42.45], [0.22, 2.92, 42.44], [2.81, 2.24, 42.46], [0.29, 0.27, 42.47], [0.19, 5.91, 40.77], [2.8, 4.14, 40.77], [4.13, 1.25, 40.32], [1.55, 1.25, 40.31], [0.23, 3.49, 39.86], [2.76, 6.55, 39.86], [2.81, 2.72, 38.52], [0.17, 7.32, 38.52], [4.07, 5.02, 38.15], [1.49, 5.02, 38.15], [2.85, 0.44, 37.34], [0.24, 2.07, 37.34], [0.21, 4.26, 36.06], [2.77, 5.78, 36.06], [0.18, 6.85, 36.04], [2.81, 3.2, 36.04], [1.55, 1.25, 34.91], [4.13, 1.25, 34.93], [0.23, 3.2, 33.8], [2.76, 6.85, 33.8], [0.19, 5.78, 33.78], [2.8, 4.27, 33.78], [2.82, 2.1, 32.5], [0.27, 0.41, 32.5], [1.5, 5.02, 31.68], [4.07, 5.02, 31.69], [2.76, 7.33, 31.34], [0.21, 2.72, 31.35], [0.17, 6.52, 29.94], [2.83, 3.54, 29.9], [1.54, 1.28, 29.63], [4.13, 1.26, 29.53], [0.24, 4.07, 29.06], [2.76, 5.97, 29.04], [2.73, 0.4, 27.49], [0.33, 2.16, 27.37], [2.86, 3.15, 27.32], [0.14, 6.98, 27.38]], "relaxed_positions_A": [[1.81, 4.59, 7.36], [1.35, 1.1, 7.3], [1.33, 2.86, 8.02], [1.6, 6.63, 7.94], [4.77, 3.23, 8.44], [3.45, 7.23, 8.57], [2.21, 2.6, 9.65], [0.58, 6.27, 9.74], [4.05, 3.44, 10.37], [4.05, 7.19, 10.3], [4.89, 1.38, 10.55], [3.11, 5.31, 10.58], [2.5, 0.03, 11.35], [0.68, 3.96, 11.42], [1.46, 5.68, 11.61], [1.49, 1.87, 11.63], [4.99, 6.63, 12.15], [3.25, 2.86, 12.31], [2.21, 5.55, 13.34], [0.52, 1.78, 13.5], [3.98, 6.56, 14.01], [4.04, 2.77, 14.03], [4.79, 4.49, 14.22], [3.1, 0.88, 14.26], [2.4, 3.12, 15.09], [0.6, 7.04, 15.13], [1.46, 1.23, 15.32], [1.4, 4.98, 15.33], [4.98, 2.21, 15.85], [3.18, 5.99, 16.01], [2.21, 1.11, 17.05], [0.41, 4.89, 17.21], [3.98, 2.12, 17.72], [3.93, 5.87, 17.74], [4.79, 0.06, 17.93], [2.99, 3.98, 17.97], [2.29, 6.22, 18.8], [0.6, 2.61, 18.84], [1.35, 4.33, 19.03], [1.4, 0.54, 19.04], [4.87, 5.31, 19.56], [3.18, 1.55, 19.72], [2.06, 4.24, 20.76], [0.41, 0.42, 20.93], [3.87, 5.26, 21.38], [3.96, 1.41, 21.44], [4.67, 3.16, 21.6], [2.85, 7.1, 21.61], [2.35, 1.79, 22.57], [0.32, 5.73, 22.8], [1.31, 7.42, 22.84], [1.29, 3.61, 22.72], [4.96, 0.91, 23.31], [2.98, 4.76, 23.27], [2.28, 7.28, 24.38], [0.21, 3.56, 24.54], [3.99, 1.0, 25.22], [4.12, 4.88, 24.76], [4.84, 6.42, 25.67], [2.92, 4.04, 25.88], [3.99, 5.05, 43.27], [1.41, 5.04, 43.28], [2.68, 7.14, 42.63], [0.13, 2.94, 42.62], [2.72, 2.26, 42.64], [0.2, 0.29, 42.65], [0.1, 5.93, 40.95], [2.71, 4.16, 40.95], [4.04, 1.27, 40.5], [1.46, 1.27, 40.49], [0.14, 3.51, 40.04], [2.67, 6.57, 40.04], [2.72, 2.74, 38.7], [0.08, 7.35, 38.7], [3.98, 5.04, 38.33], [1.4, 5.04, 38.33], [2.76, 0.46, 37.52], [0.15, 2.09, 37.52], [0.12, 4.28, 36.24], [2.68, 5.8, 36.24], [0.09, 6.87, 36.22], [2.72, 3.22, 36.22], [1.46, 1.27, 35.09], [4.04, 1.27, 35.11], [0.14, 3.22, 33.98], [2.67, 6.87, 33.98], [0.1, 5.8, 33.96], [2.71, 4.29, 33.96], [2.72, 2.13, 32.65], [0.19, 0.42, 32.64], [1.4, 5.04, 31.85], [3.98, 5.05, 31.86], [2.66, 7.35, 31.5], [0.13, 2.74, 31.5], [0.08, 6.53, 30.09], [2.73, 3.54, 30.11], [1.45, 1.28, 29.75], [4.04, 1.26, 29.69], [0.14, 4.08, 29.16], [2.67, 5.98, 29.17], [2.66, 0.46, 27.59], [0.2, 2.06, 27.52], [2.75, 3.23, 27.55], [0.04, 6.84, 27.5]], "largest_force_eV_per_A": 0.065}, "notes_on_the_results": {"warnings": ["The joined cell has rearranged, moving an atom of O in InTaO₄ by 1.5 Å, and another search could end elsewhere.", "The crystals have begun to react or mix, and the values include that. These atoms have lost at least half of their shortest bonds to their own crystal, and are bonded to the other: 1 O of InTaO₄ (from In to Ti)."]}, "run_times": ["structure search with the learned potential PET-MAD and D3 (104 atoms): 285 s on 16 vCPUs (Intel Xeon).", "r²SCAN+rVV10 potentials and edges of a bulk crystal in our DFT code (12 atoms): 5 s on 16 vCPUs (AMD EPYC).", "HSE06 band edges of a bulk crystal in our DFT code (12 atoms): 8 s on 16 vCPUs (AMD EPYC).", "r²SCAN+rVV10 relaxation of a slab in our DFT code, 5 runs (44 to 104 atoms): 36 to 538 s each on 16 vCPUs (Intel Xeon).", "r²SCAN+rVV10 single point of a slab in our DFT code, 5 runs (44 to 104 atoms): 59 to 467 s each on 16 vCPUs (Intel Xeon)."]}